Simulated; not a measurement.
{"formula": "LaZrGe", "space_group": "I4/mmm", "property": "orbital make-up of the electronic states", "method": {"name": "r²SCAN, with Löwdin's projections of the states", "program": "our DFT code", "known_error": "In our tests on 61 crystals, our DFT code and VASP agreed within 0.05 eV on a centre and 1 point on a share nine times in ten, but another choice of orbitals often changes a share by 10 to 60% of itself, and typically moves a centre by 0.1 eV, or by 0.3 for an early metal's d and 0.7 for a metal's p."}, "notes": ["Our DFT code projects the states on free atoms' orbitals, made orthogonal by Löwdin's method, and our own script averages over energy, so counts and shares are approximate.", "A shell's centre is the mean energy of the middle 80% of its filled states, over all its element's atoms, and its marks are the means around their 10% and 90% points. Its count includes its share of the bonds, so a formally empty shell has one too.", "Energies are from the Fermi level, and states are counted down to −12 eV, or −17 for La 5d, Zr 4d, Ge 4s and Ge 4p. A shell may have gaps between its marks, so its centre is a mean and needn't be a level. Weight in a distant band can pull a mark far out, and the centre too.", "Densities of states are of both spins, and are converged to about 5%, except beside narrow peaks and in dips. Those at the Fermi level are averaged over about 0.1 eV, so beside a steep edge they take in its tail.", "The rest of the states lies in shells that aren't named, such as most elements' outer s, or in no orbital, as between the atoms. Most metals' empty p shells aren't projected on, so their neighbours' counts and shares take in part of that weight.", "The d shell of La is wide enough to take in part of the neighbours' states, so its weight in the filled states and at the Fermi level can be too high.", "The f shell of La is empty in the free atom, so its count is mixed in from other states, and its weight in the filled states and at the Fermi level depends much on the projection.", "The remaining notes are on the crystal's structure and ground state.", "r²SCAN can give a metal moments that are too large, or that the real one lacks, and can choose the wrong order."], "structure": {"cell": {"a": 4.303, "c": 16.856}, "sites": [["La", "4e", 0, 0, 0.1773], ["Zr", "4c", 0, 0.5, 0], ["Ge", "4e", 0, 0, 0.3821]], "relaxed_in": "r²SCAN", "starting_structure": "a guess, made by putting other elements into a structure that a learned potential had relaxed, and scaling its cell"}, "values": {"filled_shells": {"La 5d": {"electrons_per_atom": 2.1, "centre_eV": -1.54, "lower_mark_eV": -5.5, "upper_mark_eV": -0.3}, "La 4f": {"electrons_per_atom": 0.1, "centre_eV": -1.19, "lower_mark_eV": -3.7, "upper_mark_eV": -0.2}, "Zr 4d": {"electrons_per_atom": 3.0, "centre_eV": -1.56, "lower_mark_eV": -4.3, "upper_mark_eV": -0.3}, "Ge 4s": {"electrons_per_atom": 1.4, "centre_eV": -8.16, "lower_mark_eV": -8.6, "upper_mark_eV": -6.8}, "Ge 4p": {"electrons_per_atom": 3.1, "centre_eV": -2.0, "lower_mark_eV": -3.3, "upper_mark_eV": -0.8}}, "states_at_the_fermi_level_per_eV_per_atom": 0.61, "mean_states_per_eV_per_atom_in_ranges_from_the_fermi_level": {"−1.5 to 0 eV": 0.83, "−0.3 to 0 eV": 0.77, "0 to 0.3 eV": 0.65, "0 to 1.5 eV": 0.75}, "shares_at_the_fermi_level_percent": {"Zr 4d": 51, "La 5d": 29, "Ge 4p": 9, "La 4f": 3, "the rest": 8}, "states_at_the_fermi_level_per_eV_per_atom_of_its_element": {"La 5d": 0.54, "La 4f": 0.052, "Zr 4d": 0.93, "Ge 4s": 0.008, "Ge 4p": 0.16}}, "ground_state": {"method": "r²SCAN", "program": "our DFT code", "energy_above_hull_meV_per_atom": 38, "magnetic_order": "ferromagnetic"}, "notes_on_the_results": {"notes": ["Within 1.5 eV of the Fermi level the density of states, per eV and atom and averaged over about 0.1 eV, is highest (1.24) at the lower end of that range. Within 1.5 eV of the Fermi level it is lowest (0.61) at the Fermi level."]}, "run_times": {"this_property": ["Our DFT code, r²SCAN single point with density of states (6 atoms, 9×9×9 k-mesh, 16×16×16 k-mesh for the density of states, spin-polarised): 63 s on 16 vCPUs (AMD EPYC)."]}}